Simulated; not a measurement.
{"material": "I4/mmm Gd₂BiO₂(001) on P2₁3 RuSi(110)", "family": "metals on semiconductors and insulators", "design": {"substrate": "RuSi", "film": "Gd2BiO2", "fit": 1}, "method": "One abrupt interface between two stoichiometric slabs in vacuum, at 0 K, with the film strained to the substrate. Indices are on the axes of each space group's standard setting. Each crystal was relaxed beforehand in r²SCAN+rVV10 in VASP. The learned potential PET-MAD ranked its faces and endings, and with D3 chose the arrangement, and but for magnetic metals and some other magnets set the film's thinning and inner displacements and each slab's far face, which DFT holds as they are. r²SCAN+rVV10 in our DFT code (PAW, 480 eV, dipole correction) relaxed up to 6 Å on each side of the interface, and the same atoms of each slab alone, for up to three pairs of endings. The values are those of the pair with the highest work of separation less the cost of its two cuts, which is the potential's less what the bare slabs gain in DFT. Band edges are those of the unstrained bulk crystals in HSE06, plus any spin–orbit shift from r²SCAN in VASP, lined up by the atoms' potentials in each slab's middle, and followed to the interface along any field there.", "check_against_measurements": {"summary": "The barriers were compared with published measurements on 249 pairs, whatever face was measured and with a pair's two barriers related by its measured gap, and were 0.45 eV off for electrons and 0.53 for holes (root mean square), with the largest misses on wide gaps. Their differences between two substrates under one metal beat predicting none, though for electrons only narrowly without the gaps of over 5 eV, but those between two metals on one substrate didn't: they were 0.44 eV off against 0.38, though 70% of those measured at 0.2 eV or more had the right sign. The works were compared with those of 62 pairs, mostly from liquid drops on ceramics or glass and then raised by 28% (the median by which the solid metals' calculated surface energies exceed their liquids' measured surface tensions), and were 0.76 J/m² too high on average, most of all on nitrides, SiC and diamond, and their differences were worse than predicting none (1.04 against 0.54 J/m²). The dipole is unchecked. Where two metals' barriers were calculated to differ by 0.65 eV or more, the measured difference was typically a third of that, so a ranking of metals is the calculation's, and may not hold in real contacts. The 25 electron barriers that were calculated at 0.6 eV or less, with 1.5 eV or more for holes, were 0.5 eV too low on average. About a fifth of the library was added after this comparison: most of its magnets, ordered alloys and semimetals, every crystal of over 24 atoms, and those with Pr, Nd or a noble gas. Eleven electron barriers with those metals, seven of them Cr's, were then 0.77 eV off, or 0.43 without Cr on BN, which was 2.2 eV too low. Three more were stopped unfinished.", "properties": {"electron barrier": {"bar": "missed, with an error in a change of substrate of 0.63 eV, against a bar of 0.40 and 1.31 for predicting no change", "least_change_taken_as_resolved": "0.65 eV"}, "hole barrier": {"bar": "missed, with an error in a change of substrate of 0.80 eV, against a bar of 0.40 and 1.71 for predicting no change", "least_change_taken_as_resolved": "0.8 eV"}}, "failed": {"a barrier's change between two metals on one substrate": "an error of 0.44 eV, against a bar of 0.40 and 0.38 for predicting no change", "work of separation": "an error in a change of 1.04 J/m², against a bar of 0.45 and 0.54 for predicting no change"}}, "known_limit": "Against measurements of liquid metals on crystals with a gap, this method's works of separation did worse than predicting no change. They are those of ideal, clean faces, and can be many times the measured ones, above all on diamond, SiC and nitrides. Where our DFT code holds a lanthanide's 4f shell in the core, it uses pslibrary's PAW files with an added f projector. That projector was set by agreement with VASP, so a repeat in VASP isn't wholly independent.", "warnings": ["The 4f electrons of Gd are held in the core, as for a trivalent atom, by pslibrary's PAW files with an added f projector that was set by agreement with VASP.", "Nothing tests how far the two crystals would react in time, or whether this interface could be grown. Other faces, endings or oxygen contents can give very different values."], "caution": "Some of these results are doubtful; see the notes after them.", "substrate": {"formula": "RuSi", "space_group": "P2_13", "lattice_lengths_A": [4.701, 4.701, 4.701], "face": "(110)", "cells_in_the_ending": 1, "outer_planes_before_relaxing": "Si, RuSi at 0.6 Å, Ru₂ at 1.4 Å, RuSi at 2.2 Å", "on_the_relaxed_bare_face": "each element's outermost atom lies at a depth of 0.0 Å for Si and 0.5 Å for Ru", "hse06_gap_eV": 0.7, "r2scan_rvv10_gap_without_spin_orbit_coupling_eV": 0.3, "spin_orbit_coupling_included": true, "bare_ionisation_energy_eV": 5.49, "bare_electron_affinity_eV": 4.79}, "film": {"formula": "Gd2BiO2", "space_group": "I4/mmm", "lattice_lengths_A": [3.882, 3.882, 13.511], "face": "(001)", "cells_in_the_ending": 1, "outer_planes_before_relaxing": "Gd, O₂ at 1.1 Å, Gd at 2.3 Å", "on_the_relaxed_bare_face": "each element's outermost atom lies at a depth of 0.0 Å for Gd, 0.9 Å for O and 4.2 Å for Bi", "note": "The lattice lengths are the unstrained crystal's, and the bare levels the strained film's.", "bare_work_function_eV": 3.9}, "fit": "6 cells of Gd₂BiO₂(001) on 3 of RuSi(110), with [010] along [1-11], in 93.8 Å² and 228 atoms; the film is strained by +4.9% and −1.1% in the plane and −0.9% along its normal", "values": {"electron_barrier_eV": 0.45, "hole_barrier_eV": 0.24, "work_of_separation_J_per_m2": 2.85, "shortest_distance_across_A": 2.84, "interface_dipole_eV": -1.35}, "standard_errors": {"electron_barrier_eV": 0.2, "hole_barrier_eV": 0.2, "interface_dipole_eV": 0.2}, "definitions": {"electron_barrier_eV": "The substrate's conduction edge less the Fermi level.", "hole_barrier_eV": "The Fermi level less the substrate's valence edge.", "work_of_separation_J_per_m2": "The energy to part the interface into two relaxed slabs, with the film still strained.", "shortest_distance_across_A": "The shortest distance between an atom of the substrate and one of the film.", "interface_dipole_eV": "How far joining raises the film's levels against the substrate's, from where a common vacuum level puts them.", "standard_errors": "Rough allowances for tied endings, a field in a slab, charge in r²SCAN's bands or a semimetal's gap on the k-mesh. They aren't statistical, and leave out the method's own error."}, "search": ["the learned potential PET-MAD, with D3's dispersion, relaxed 32 placings of 2 pairs of endings, and has a work of separation of 2.75 J/m² for this one", "RuSi ends, before relaxing and in one cell of its face, in Si, RuSi at 0.6 Å, Ru₂ at 1.4 Å, RuSi at 2.2 Å", "Gd₂BiO₂ ends, before relaxing and in one cell of its face, in Gd, O₂ at 1.1 Å, Gd at 2.3 Å", "the potential has no spin, and was given Y in place of Gd"], "other_endings": ["in the same DFT with Gd₂BiO₂ ending in Bi, Gd at 2.3 Å, which ranks 0.69 J/m² behind: electron barrier 0.42 eV, hole barrier 0.27 eV, dipole −0.48 eV and work of separation 2.05 J/m², with a bare work function of 4.74 eV for Gd₂BiO₂ and Bi–Si nearest across (its joined cell's furthest atom, of Bi, moved 2.52 Å; less sure, for charge in r²SCAN's own bands, states deep in a bare slab's gap, a rearranged joined cell, a rearranged bare slab and the start of a reaction or of mixing)"], "bonding": "shortest distance across 2.84 Å (Gd–Si, the film's atom first); contacts within 1.17 times their covalent radii and 0.7 Å of both atoms' shortest: Gd–Si 9.6 per nm² at 2.84–3.41 Å, Gd–Ru 7.5 per nm² at 2.88–3.73 Å", "structure": {"cell_A": [[4.701, 6.648, 0.0], [-9.402, 6.648, 0.0], [0.0, 0.0, 50.4]], "symbols": "Si Ru Si Ru Ru Ru Si Si Si Ru Si Ru Ru Ru Si Si Si Ru Si Ru Ru Ru Si Si Si Ru Si Ru Ru Ru Si Si Si Ru Si Ru Ru Ru Si Si Si Ru Si Ru Ru Ru Si Si Si Ru Si Ru Ru Ru Si Si Si Ru Si Ru Ru Ru Si Si Si Ru Si Ru Ru Ru Si Si Si Ru Si Ru Ru Ru Si Si Si Ru Si Ru Ru Ru Si Si Si Ru Si Ru Ru Ru Si Si Si Ru Si Ru Ru Ru Si Si Si Ru Si Ru Ru Ru Si Si Si Ru Si Ru Ru Ru Si Si Si Ru Si Ru Ru Ru Si Si Si Ru Si Ru Ru Ru Si Si Si Ru Si Ru Ru Ru Si Si Si Ru Si Ru Ru Ru Si Si Si Ru Si Ru Ru Ru Si Si Si Ru Si Ru Ru Ru Si Si Bi Gd O O Gd Bi Gd O O Gd Bi Gd O O Gd Bi Gd O O Gd Bi Gd O O Gd Bi Gd O O Gd Bi Gd O O Gd Bi Gd O O Gd Bi Gd O O Gd Bi Gd O O Gd Bi Gd O O Gd Bi Gd O O Gd", "substrate_atoms": 168, "positions_from_the_learned_potential_A": [[-1.86, 9.88, 7.42], [-4.18, 9.28, 7.94], [-2.81, 7.29, 8.09], [-5.18, 6.75, 8.69], [-2.8, 11.65, 8.81], [-1.78, 9.07, 9.63], [-5.09, 4.45, 9.36], [-4.26, 8.38, 10.16], [-6.61, 6.61, 10.61], [-4.16, 12.5, 11.2], [-2.75, 10.6, 11.2], [-0.56, 9.98, 12.01], [-2.9, 8.31, 12.09], [-6.49, 5.78, 12.86], [-0.41, 7.73, 12.86], [-4.29, 11.63, 13.44], [-1.94, 9.97, 13.94], [-4.14, 9.17, 14.52], [-2.76, 7.23, 14.52], [-0.56, 6.65, 15.32], [-2.92, 11.63, 15.39], [-1.79, 9.11, 16.18], [-5.11, 4.4, 16.18], [-4.29, 8.31, 16.77], [-1.94, 6.65, 17.26], [-4.14, 12.5, 17.85], [-2.76, 10.56, 17.85], [-0.56, 9.97, 18.65], [-2.92, 8.31, 18.71], [-6.49, 5.78, 19.51], [-0.41, 7.73, 19.51], [-4.29, 11.63, 20.09], [-1.94, 9.97, 20.59], [-4.14, 9.17, 21.17], [-2.76, 7.23, 21.17], [-0.56, 6.65, 21.97], [-2.92, 11.63, 22.03], [-1.79, 9.11, 22.83], [-5.11, 4.4, 22.83], [-4.29, 8.31, 23.42], [-1.94, 6.65, 23.91], [-4.14, 12.5, 24.5], [-2.76, 10.56, 24.5], [-0.55, 9.98, 25.27], [-2.91, 8.3, 25.34], [-6.51, 5.78, 26.18], [-0.42, 7.68, 26.13], [-4.26, 11.68, 26.78], [-1.89, 9.96, 27.22], [-4.11, 9.21, 27.71], [-2.77, 7.17, 27.98], [-0.51, 6.63, 28.48], [-2.86, 11.52, 28.74], [-1.73, 9.04, 29.45], [-5.15, 4.4, 29.37], [-4.09, 8.47, 29.89], [-6.56, 9.88, 7.42], [0.52, 2.63, 7.94], [-7.51, 7.29, 8.09], [4.22, 6.75, 8.69], [1.9, 5.0, 8.81], [-6.48, 9.07, 9.63], [-5.09, 11.1, 9.36], [0.44, 1.73, 10.16], [2.79, 6.61, 10.61], [0.54, 5.86, 11.2], [1.96, 3.95, 11.2], [-5.26, 9.98, 12.01], [-7.6, 8.31, 12.09], [2.92, 5.78, 12.86], [-5.11, 7.73, 12.86], [0.41, 4.99, 13.44], [-6.64, 9.97, 13.94], [0.56, 2.53, 14.52], [-7.46, 7.23, 14.52], [-5.27, 6.65, 15.32], [1.79, 4.99, 15.39], [-6.49, 9.11, 16.18], [-5.11, 11.05, 16.18], [0.41, 1.66, 16.77], [-6.64, 6.65, 17.26], [0.56, 5.85, 17.85], [1.94, 3.91, 17.85], [-5.27, 9.97, 18.65], [-7.62, 8.31, 18.71], [2.92, 5.78, 19.51], [-5.11, 7.73, 19.51], [0.41, 4.99, 20.09], [-6.64, 9.97, 20.59], [0.56, 2.53, 21.17], [-7.46, 7.23, 21.17], [-5.27, 6.65, 21.97], [1.79, 4.99, 22.03], [-6.49, 9.11, 22.83], [-5.11, 11.05, 22.83], [0.41, 1.66, 23.42], [-6.64, 6.65, 23.91], [0.56, 5.85, 24.5], [1.94, 3.91, 24.5], [-5.25, 9.98, 25.26], [-7.6, 8.3, 25.35], [2.9, 5.77, 26.15], [-5.11, 7.7, 26.16], [0.43, 5.02, 26.74], [-6.66, 9.96, 27.17], [0.55, 2.52, 27.75], [-7.43, 7.15, 28.01], [-5.15, 6.66, 28.63], [1.8, 4.89, 28.68], [-6.51, 9.03, 29.41], [-5.2, 11.0, 29.29], [0.55, 1.58, 29.93], [-1.86, 3.23, 7.42], [0.52, 9.28, 7.94], [1.89, 7.29, 8.09], [-0.48, 6.75, 8.69], [-2.8, 5.0, 8.81], [-1.78, 2.42, 9.63], [-0.39, 4.45, 9.36], [0.44, 8.38, 10.16], [-1.91, 6.61, 10.61], [-4.16, 5.86, 11.2], [-2.75, 3.95, 11.2], [-0.56, 3.34, 12.01], [1.8, 8.31, 12.09], [-1.79, 5.78, 12.86], [-0.41, 1.08, 12.86], [-4.29, 4.99, 13.44], [-1.94, 3.32, 13.94], [0.56, 9.17, 14.52], [1.94, 7.23, 14.52], [4.14, 6.65, 15.32], [-2.92, 4.99, 15.39], [-1.79, 2.46, 16.18], [-0.41, 4.4, 16.18], [0.41, 8.31, 16.77], [2.76, 6.65, 17.26], [-4.14, 5.85, 17.85], [-2.76, 3.91, 17.85], [-0.56, 3.32, 18.65], [1.79, 8.31, 18.71], [-1.79, 5.78, 19.51], [-0.41, 1.08, 19.51], [-4.29, 4.99, 20.09], [-1.94, 3.32, 20.59], [0.56, 9.17, 21.17], [1.94, 7.23, 21.17], [4.14, 6.65, 21.97], [-2.92, 4.99, 22.03], [-1.79, 2.46, 22.83], [-0.41, 4.4, 22.83], [0.41, 8.31, 23.42], [2.76, 6.65, 23.91], [-4.14, 5.85, 24.5], [-2.76, 3.91, 24.5], [-0.54, 3.32, 25.26], [1.79, 8.3, 25.34], [-1.83, 5.76, 26.13], [-0.39, 1.03, 26.15], [-4.29, 5.04, 26.77], [-1.9, 3.27, 27.19], [0.59, 9.2, 27.71], [1.98, 7.17, 27.93], [4.21, 6.6, 28.6], [-2.87, 4.88, 28.69], [-1.8, 2.35, 29.45], [-0.52, 4.38, 29.21], [0.58, 8.2, 29.79], [0.68, 1.07, 42.98], [2.65, 7.16, 40.54], [4.22, 6.05, 39.43], [-0.88, 2.17, 39.52], [0.69, 1.07, 38.41], [2.65, 7.15, 36.25], [-0.08, 6.57, 34.02], [-0.86, 2.17, 33.0], [4.25, 6.05, 32.95], [2.7, 7.23, 31.89], [-5.58, 5.51, 42.98], [-3.62, 11.59, 40.54], [-2.05, 10.48, 39.43], [-7.14, 6.61, 39.52], [-5.58, 5.5, 38.41], [-3.61, 11.59, 36.25], [3.07, 4.46, 34.07], [-7.15, 6.57, 32.92], [-2.08, 10.51, 33.13], [-3.57, 11.56, 31.9], [-2.45, 3.29, 42.98], [-0.48, 9.38, 40.54], [1.08, 8.27, 39.43], [-4.01, 4.39, 39.52], [-2.44, 3.28, 38.41], [-0.48, 9.37, 36.25], [-3.26, 8.78, 34.08], [-3.99, 4.45, 32.88], [1.12, 8.26, 33.08], [-0.52, 9.39, 32.14], [3.04, 4.4, 42.98], [0.3, 3.84, 40.54], [1.87, 2.73, 39.43], [1.48, 5.5, 39.52], [3.04, 4.39, 38.41], [0.3, 3.83, 36.25], [-2.42, 3.34, 34.04], [1.51, 5.51, 32.83], [1.86, 2.74, 33.19], [0.36, 3.77, 31.99], [-3.23, 8.83, 42.98], [-5.97, 8.27, 40.54], [-4.4, 7.16, 39.43], [-4.79, 9.93, 39.52], [-3.23, 8.82, 38.41], [-5.96, 8.26, 36.25], [0.67, 1.01, 34.11], [-4.78, 9.95, 32.95], [-4.37, 7.14, 32.98], [-6.03, 8.29, 32.07], [-0.1, 6.62, 42.98], [-2.83, 6.05, 40.54], [-1.27, 4.94, 39.43], [-1.66, 7.71, 39.52], [-0.09, 6.61, 38.41], [-2.83, 6.05, 36.25], [-5.54, 5.53, 34.09], [-1.68, 7.67, 32.93], [-1.27, 4.96, 32.9], [-2.83, 6.08, 31.76]], "relaxed_positions_A": [[-1.86, 9.88, 7.42], [-4.18, 9.28, 7.94], [-2.81, 7.29, 8.09], [-5.18, 6.75, 8.69], [-2.8, 11.65, 8.81], [-1.78, 9.07, 9.63], [-5.09, 4.45, 9.36], [-4.26, 8.38, 10.16], [-6.61, 6.61, 10.61], [-4.16, 12.5, 11.2], [-2.75, 10.6, 11.2], [-0.56, 9.98, 12.01], [-2.9, 8.31, 12.09], [-6.49, 5.78, 12.86], [-0.41, 7.73, 12.86], [-4.29, 11.63, 13.44], [-1.94, 9.97, 13.94], [-4.14, 9.17, 14.52], [-2.76, 7.23, 14.52], [-0.56, 6.65, 15.32], [-2.92, 11.63, 15.39], [-1.79, 9.11, 16.18], [-5.11, 4.4, 16.18], [-4.29, 8.31, 16.77], [-1.94, 6.65, 17.26], [-4.14, 12.5, 17.85], [-2.76, 10.56, 17.85], [-0.56, 9.97, 18.65], [-2.92, 8.31, 18.71], [-6.49, 5.78, 19.51], [-0.41, 7.73, 19.51], [-4.29, 11.63, 20.09], [-1.94, 9.97, 20.59], [-4.14, 9.17, 21.17], [-2.76, 7.23, 21.17], [-0.56, 6.65, 21.97], [-2.92, 11.63, 22.03], [-1.79, 9.11, 22.83], [-5.11, 4.4, 22.83], [-4.29, 8.31, 23.42], [-1.94, 6.65, 23.91], [-4.14, 12.5, 24.5], [-2.76, 10.56, 24.5], [-0.56, 9.98, 25.26], [-2.9, 8.3, 25.33], [-6.5, 5.79, 26.17], [-0.41, 7.68, 26.13], [-4.27, 11.65, 26.78], [-1.91, 9.95, 27.21], [-4.13, 9.17, 27.71], [-2.76, 7.18, 28.0], [-0.5, 6.61, 28.54], [-2.86, 11.52, 28.69], [-1.73, 9.08, 29.44], [-5.15, 4.4, 29.38], [-4.1, 8.43, 29.91], [-6.56, 9.88, 7.42], [0.52, 2.63, 7.94], [-7.51, 7.29, 8.09], [4.22, 6.75, 8.69], [1.9, 5.0, 8.81], [-6.48, 9.07, 9.63], [-5.09, 11.1, 9.36], [0.44, 1.73, 10.16], [2.79, 6.61, 10.61], [0.54, 5.86, 11.2], [1.96, 3.95, 11.2], [-5.26, 9.98, 12.01], [-7.6, 8.31, 12.09], [2.92, 5.78, 12.86], [-5.11, 7.73, 12.86], [0.41, 4.99, 13.44], [-6.64, 9.97, 13.94], [0.56, 2.53, 14.52], [-7.46, 7.23, 14.52], [-5.27, 6.65, 15.32], [1.79, 4.99, 15.39], [-6.49, 9.11, 16.18], [-5.11, 11.05, 16.18], [0.41, 1.66, 16.77], [-6.64, 6.65, 17.26], [0.56, 5.85, 17.85], [1.94, 3.91, 17.85], [-5.27, 9.97, 18.65], [-7.62, 8.31, 18.71], [2.92, 5.78, 19.51], [-5.11, 7.73, 19.51], [0.41, 4.99, 20.09], [-6.64, 9.97, 20.59], [0.56, 2.53, 21.17], [-7.46, 7.23, 21.17], [-5.27, 6.65, 21.97], [1.79, 4.99, 22.03], [-6.49, 9.11, 22.83], [-5.11, 11.05, 22.83], [0.41, 1.66, 23.42], [-6.64, 6.65, 23.91], [0.56, 5.85, 24.5], [1.94, 3.91, 24.5], [-5.26, 9.98, 25.26], [-7.6, 8.3, 25.33], [2.91, 5.78, 26.15], [-5.1, 7.69, 26.15], [0.43, 5.0, 26.75], [-6.64, 9.95, 27.19], [0.56, 2.49, 27.74], [-7.43, 7.16, 28.02], [-5.16, 6.64, 28.62], [1.81, 4.89, 28.67], [-6.49, 9.06, 29.41], [-5.18, 11.0, 29.33], [0.53, 1.61, 29.95], [-1.86, 3.23, 7.42], [0.52, 9.28, 7.94], [1.89, 7.29, 8.09], [-0.48, 6.75, 8.69], [-2.8, 5.0, 8.81], [-1.78, 2.42, 9.63], [-0.39, 4.45, 9.36], [0.44, 8.38, 10.16], [-1.91, 6.61, 10.61], [-4.16, 5.86, 11.2], [-2.75, 3.95, 11.2], [-0.56, 3.34, 12.01], [1.8, 8.31, 12.09], [-1.79, 5.78, 12.86], [-0.41, 1.08, 12.86], [-4.29, 4.99, 13.44], [-1.94, 3.32, 13.94], [0.56, 9.17, 14.52], [1.94, 7.23, 14.52], [4.14, 6.65, 15.32], [-2.92, 4.99, 15.39], [-1.79, 2.46, 16.18], [-0.41, 4.4, 16.18], [0.41, 8.31, 16.77], [2.76, 6.65, 17.26], [-4.14, 5.85, 17.85], [-2.76, 3.91, 17.85], [-0.56, 3.32, 18.65], [1.79, 8.31, 18.71], [-1.79, 5.78, 19.51], [-0.41, 1.08, 19.51], [-4.29, 4.99, 20.09], [-1.94, 3.32, 20.59], [0.56, 9.17, 21.17], [1.94, 7.23, 21.17], [4.14, 6.65, 21.97], [-2.92, 4.99, 22.03], [-1.79, 2.46, 22.83], [-0.41, 4.4, 22.83], [0.41, 8.31, 23.42], [2.76, 6.65, 23.91], [-4.14, 5.85, 24.5], [-2.76, 3.91, 24.5], [-0.55, 3.32, 25.26], [1.8, 8.3, 25.32], [-1.81, 5.78, 26.15], [-0.39, 1.03, 26.15], [-4.29, 5.01, 26.77], [-1.91, 3.28, 27.19], [0.58, 9.17, 27.7], [1.97, 7.17, 27.96], [4.21, 6.59, 28.6], [-2.88, 4.88, 28.67], [-1.78, 2.39, 29.43], [-0.5, 4.37, 29.24], [0.57, 8.26, 29.82], [0.69, 1.08, 43.16], [2.66, 7.16, 40.71], [4.23, 6.05, 39.6], [-0.87, 2.18, 39.7], [0.7, 1.07, 38.59], [2.66, 7.16, 36.42], [-0.06, 6.56, 34.18], [-0.86, 2.16, 33.08], [4.25, 6.04, 33.04], [2.69, 7.22, 31.95], [-5.57, 5.51, 43.16], [-3.61, 11.59, 40.71], [-2.04, 10.49, 39.6], [-7.13, 6.61, 39.7], [-5.57, 5.5, 38.59], [-3.6, 11.59, 36.42], [3.07, 4.45, 34.2], [-7.15, 6.55, 33.01], [-2.08, 10.5, 33.22], [-3.59, 11.53, 31.97], [-2.44, 3.29, 43.16], [-0.47, 9.38, 40.71], [1.09, 8.27, 39.6], [-4.0, 4.39, 39.7], [-2.43, 3.28, 38.59], [-0.47, 9.37, 36.42], [-3.24, 8.79, 34.23], [-3.98, 4.45, 33.0], [1.14, 8.25, 33.21], [-0.49, 9.38, 32.2], [3.04, 4.4, 43.16], [0.31, 3.84, 40.71], [1.88, 2.73, 39.6], [1.48, 5.5, 39.7], [3.05, 4.39, 38.59], [0.31, 3.83, 36.42], [-2.41, 3.33, 34.19], [1.51, 5.51, 32.94], [1.86, 2.73, 33.28], [0.35, 3.78, 32.04], [-3.22, 8.83, 43.16], [-5.96, 8.27, 40.71], [-4.39, 7.16, 39.6], [-4.78, 9.93, 39.7], [-3.22, 8.82, 38.59], [-5.95, 8.26, 36.42], [0.68, 1.01, 34.22], [-4.78, 9.94, 33.07], [-4.37, 7.13, 33.12], [-6.01, 8.28, 32.14], [-0.09, 6.62, 43.16], [-2.83, 6.05, 40.71], [-1.26, 4.95, 39.6], [-1.65, 7.72, 39.7], [-0.08, 6.61, 38.59], [-2.82, 6.05, 36.42], [-5.55, 5.52, 34.22], [-1.66, 7.67, 33.07], [-1.26, 4.96, 33.02], [-2.82, 6.1, 31.88]], "largest_force_eV_per_A": 0.061}, "notes_on_the_results": {"warnings": ["Alone, the slab of RuSi has states deep in its gap, as a face that isn't fully reconstructed does. Its bare levels, the dipole and the work may therefore be far from a real surface's, and so may the line-up where the crystals hardly bond.", "The Fermi level has reached r²SCAN's own valence band, whose carriers hold it back, so the barriers are less sure. The edges are read just behind the relaxed atoms."]}, "run_times": ["structure search with the learned potential PET-MAD and D3 (228 atoms): 243 s on 16 vCPUs (AMD EPYC).", "r²SCAN+rVV10 potentials and edges of a bulk crystal in our DFT code (8 atoms): 6 s on 16 vCPUs (AMD EPYC).", "HSE06 band edges of a bulk crystal in our DFT code (8 atoms): 9 s on 16 vCPUs (AMD EPYC).", "r²SCAN+rVV10 relaxation of a slab in our DFT code, 5 runs (60 to 228 atoms): 260 to 7,199 s each on 16 vCPUs (Intel Xeon).", "r²SCAN+rVV10 single point of a slab in our DFT code, 2 runs (228 atoms): 2,239 to 5,241 s each on 60 vCPUs (Intel Xeon).", "r²SCAN+rVV10 relaxation of a slab in our DFT code (168 atoms): 274 s on 16 vCPUs (Intel Xeon).", "r²SCAN+rVV10 single point of a slab in our DFT code (168 atoms): 514 s on 16 vCPUs (Intel Xeon).", "r²SCAN+rVV10 single point of a slab in our DFT code, 2 runs (60 atoms): 264 to 424 s each on 16 vCPUs (Intel Xeon)."]}